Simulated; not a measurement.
{"material": "P-3m1 Ac₂O₃(0001) on Fm-3m HfO₂(111)", "family": "junctions of semiconductors and insulators", "design": {"substrate": "HfO2 Fm-3m", "film": "Ac2O3", "fit": 1}, "method": "One abrupt interface between two stoichiometric slabs in vacuum, at 0 K, with the film strained to the substrate. Indices are on the axes of each space group's standard setting. Each crystal was relaxed beforehand in r²SCAN+rVV10 in VASP. The learned potential PET-MAD ranked its faces and endings, and with D3 chose the arrangement, and but for magnetic metals and some other magnets set the film's thinning and inner displacements and each slab's far face, which DFT holds as they are. r²SCAN+rVV10 in our DFT code (PAW, 480 eV, dipole correction) relaxed up to 6 Å on each side of the interface, and the same atoms of each slab alone, for up to three pairs of endings. The values are those of the pair with the highest work of separation less the cost of its two cuts, which is the potential's less what the bare slabs gain in DFT. Band edges are those of the unstrained bulk crystals in HSE06, plus any spin–orbit shift from r²SCAN in VASP, lined up by the atoms' potentials in each slab's middle, and followed to the interface along any field there.", "check_against_measurements": {"summary": "The valence offsets were compared with published measurements on 103 pairs, whatever face was measured, and the conduction offsets on 40, many of them derived from measured gaps. They were 0.91 and 0.93 eV off (root mean square). Half of the valence offsets were within 0.38 eV, but 19 missed by over 1 eV, and the worst by 3.9 eV. Sorted afterwards, those with a face that is said to be made neutral by a partly filled plane, or with a warning of a field, did no better than predicting no change, and those with a gap of over 6 eV were about 1.2 eV off. The work and the dipole are unchecked. About a fifth of the library was added after this comparison: most of its magnets, ordered alloys and semimetals, every crystal of over 24 atoms, and those with Pr, Nd or a noble gas.", "properties": {"valence offset": {"bar": "missed, with a mean error in a change of 0.92 eV, against a bar of 0.35 and 1.76 for predicting no change", "least_change_taken_as_resolved": "0.95 eV"}, "conduction offset": {"bar": "missed, with a mean error in a change of 0.70 eV, against a bar of 0.35 and 1.42 for predicting no change", "least_change_taken_as_resolved": "0.95 eV"}}}, "known_limit": "Our DFT code often warns that a k-mesh, which is shifted off Γ, lacks the crystal's symmetry. For 107 bulk crystals with that warning, the HSE06 gaps were within 0.1 eV of VASP's. Its effect on the slabs is untested.", "warnings": ["Nothing tests how far the two crystals would react in time, or whether this interface could be grown. Other faces, endings or oxygen contents can give very different values."], "substrate": {"formula": "HfO2", "space_group": "Fm-3m", "lattice_lengths_A": [5.038, 5.038, 5.038], "face": "(111)", "cells_in_the_ending": 1, "outer_planes_before_relaxing": "O, Hf at 0.7 Å, O at 1.5 Å, O at 2.9 Å", "on_the_relaxed_bare_face": "each element's outermost atom lies at a depth of 0.0 Å for O and 0.8 Å for Hf", "hse06_gap_eV": 5.43, "r2scan_rvv10_gap_without_spin_orbit_coupling_eV": 4.29, "spin_orbit_coupling_included": true, "bare_ionisation_energy_eV": 7.86, "bare_electron_affinity_eV": 2.43}, "film": {"formula": "Ac2O3", "space_group": "P-3m1", "lattice_lengths_A": [4.085, 4.085, 6.266], "face": "(0001)", "cells_in_the_ending": 1, "outer_planes_before_relaxing": "O, Ac at 0.7 Å, O at 2.2 Å", "on_the_relaxed_bare_face": "each element's outermost atom lies at a depth of 0.0 Å for O and 0.6 Å for Ac", "note": "The lattice lengths are the unstrained crystal's, and the bare levels the strained film's.", "hse06_gap_eV": 4.88, "r2scan_rvv10_gap_without_spin_orbit_coupling_eV": 4.04, "spin_orbit_coupling_included": true, "bare_ionisation_energy_eV": 5.7, "bare_electron_affinity_eV": 0.82}, "fit": "3 cells of Ac₂O₃(0001) on 4 of HfO₂(111), with [01-10] along [10-1], in 44.0 Å² and 129 atoms; the film is strained by +0.7% and +0.7% in the plane and −0.6% along its normal", "values": {"valence_offset_eV": 1.52, "conduction_offset_eV": 0.97, "work_of_separation_J_per_m2": 1.23, "shortest_distance_across_A": 1.96, "interface_dipole_eV": -0.65, "alignment": "staggered (type II), with the lower conduction edge in HfO₂ and the higher valence edge in Ac₂O₃"}, "standard_errors": {}, "definitions": {"valence_offset_eV": "The film's valence edge less the substrate's.", "conduction_offset_eV": "The film's conduction edge less the substrate's.", "work_of_separation_J_per_m2": "The energy to part the interface into two relaxed slabs, with the film still strained.", "shortest_distance_across_A": "The shortest distance between an atom of the substrate and one of the film.", "interface_dipole_eV": "How far joining raises the film's levels against the substrate's, from where a common vacuum level puts them."}, "search": ["the learned potential PET-MAD, with D3's dispersion, relaxed 32 placings, and has a work of separation of 1.99 J/m² for this one", "HfO₂ ends, before relaxing and in one cell of its face, in O, Hf at 0.7 Å, O at 1.5 Å, O at 2.9 Å", "Ac₂O₃ ends, before relaxing and in one cell of its face, in O, Ac at 0.7 Å, O at 2.2 Å"], "other_endings": [], "bonding": "shortest distance across 1.96 Å (O–Hf, the film's atom first); contacts within 1.17 times their covalent radii and 0.7 Å of both atoms' shortest: O–Hf 2.3 per nm² at 1.96 Å, Ac–O 6.8 per nm² at 2.86–2.90 Å", "structure": {"cell_A": [[7.125, 0.0, 0.0], [-3.562, 6.17, 0.0], [0.0, 0.0, 51.2]], "symbols": "O Hf O O Hf O O Hf O O Hf O O Hf O O Hf O O Hf O O Hf O O Hf O O Hf O O Hf O O Hf O O Hf O O Hf O O Hf O O Hf O O Hf O O Hf O O Hf O O Hf O O Hf O O Hf O O Hf O O Hf O O Hf O O Hf O O Hf O O Hf O O Ac O Ac O O Ac O Ac O O Ac O Ac O O Ac O Ac O O Ac O Ac O O Ac O Ac O O Ac O Ac O O Ac O Ac O O Ac O Ac O", "substrate_atoms": 84, "positions_from_the_learned_potential_A": [[0.0, 2.06, 6.87], [3.56, 6.16, 7.66], [1.78, 1.03, 8.4], [3.56, 6.17, 9.8], [1.78, 1.03, 10.54], [-0.0, 2.06, 11.27], [1.78, 1.03, 12.73], [0.0, 2.06, 13.46], [-0.0, 0.0, 14.19], [0.0, 2.06, 15.64], [-0.0, 0.0, 16.37], [1.78, 1.03, 17.1], [-0.0, 0.0, 18.55], [1.78, 1.03, 19.28], [0.0, 2.06, 20.01], [1.7, 1.07, 21.57], [-0.02, 2.06, 22.13], [3.51, 6.0, 23.04], [0.03, 2.05, 24.23], [7.09, 0.04, 25.07], [1.45, 1.15, 26.16], [-1.78, 5.14, 6.87], [5.34, 3.08, 7.66], [0.0, 4.11, 8.4], [5.34, 3.08, 9.8], [-0.01, 4.11, 10.54], [-1.78, 5.14, 11.27], [-0.0, 4.11, 12.73], [-1.78, 5.14, 13.46], [-1.78, 3.09, 14.19], [-1.78, 5.14, 15.64], [-1.78, 3.09, 16.37], [-0.0, 4.11, 17.1], [-1.78, 3.09, 18.55], [-0.0, 4.11, 19.28], [-1.78, 5.14, 20.01], [-0.02, 4.03, 21.53], [-1.77, 5.15, 22.18], [5.21, 3.15, 23.05], [-1.65, 5.26, 24.55], [-1.77, 3.11, 25.09], [-0.03, 3.79, 26.13], [3.56, 2.06, 6.87], [-0.0, 6.16, 7.66], [5.34, 1.03, 8.4], [0.0, 6.17, 9.8], [5.34, 1.03, 10.54], [3.56, 2.06, 11.27], [5.34, 1.03, 12.73], [3.56, 2.06, 13.46], [3.56, 0.0, 14.19], [3.56, 2.06, 15.64], [3.56, 0.0, 16.37], [5.34, 1.03, 17.1], [3.56, 0.0, 18.55], [5.34, 1.03, 19.28], [3.56, 2.06, 20.01], [5.41, 1.08, 21.51], [3.56, 2.04, 22.17], [0.04, 6.16, 22.78], [3.5, 1.9, 24.59], [3.56, 0.01, 25.43], [5.55, 1.25, 26.1], [1.78, 5.14, 6.87], [1.78, 3.08, 7.66], [3.56, 4.11, 8.4], [1.78, 3.08, 9.8], [3.56, 4.11, 10.54], [1.78, 5.14, 11.27], [3.56, 4.11, 12.73], [1.78, 5.14, 13.46], [1.78, 3.09, 14.19], [1.78, 5.14, 15.64], [1.78, 3.09, 16.37], [3.56, 4.11, 17.1], [1.78, 3.09, 18.55], [3.56, 4.11, 19.28], [1.78, 5.14, 20.01], [3.58, 4.11, 21.42], [1.76, 5.15, 22.12], [1.91, 3.2, 23.03], [1.65, 5.19, 24.71], [1.73, 3.04, 25.06], [3.63, 4.11, 25.97], [-2.44, 6.16, 44.33], [-0.07, 2.05, 43.85], [2.31, 2.04, 42.3], [-2.44, 6.15, 40.89], [-0.06, 2.04, 40.2], [-2.43, 6.16, 38.42], [-0.06, 2.04, 37.74], [2.32, 2.04, 36.22], [-2.44, 6.16, 34.7], [-0.06, 2.04, 34.02], [-2.56, 6.15, 32.23], [-0.07, 2.03, 31.46], [2.52, 1.59, 29.96], [1.23, 0.03, 28.51], [-0.05, 2.04, 28.91], [4.68, 2.05, 44.33], [3.5, 4.1, 43.85], [-1.25, 4.1, 42.3], [4.69, 2.04, 40.89], [3.5, 4.1, 40.2], [4.69, 2.04, 38.42], [3.5, 4.1, 37.74], [-1.25, 4.1, 36.22], [4.69, 2.04, 34.7], [3.5, 4.1, 34.02], [4.75, 2.16, 32.23], [3.5, 4.1, 31.45], [-0.95, 4.49, 29.97], [4.69, 1.96, 28.51], [3.5, 4.1, 28.96], [1.12, 4.1, 44.33], [-0.07, 6.16, 43.85], [2.31, 6.16, 42.3], [1.12, 4.1, 40.89], [-0.06, 6.16, 40.2], [1.13, 4.1, 38.42], [-0.06, 6.15, 37.74], [2.32, 6.16, 36.22], [1.13, 4.1, 34.7], [-0.06, 6.16, 34.02], [1.19, 3.99, 32.22], [-0.06, 6.15, 31.55], [5.41, 0.05, 29.99], [1.05, 4.15, 28.51], [-0.02, 6.17, 27.43]], "relaxed_positions_A": [[0.0, 2.06, 6.87], [3.56, 6.16, 7.66], [1.78, 1.03, 8.4], [3.56, 6.17, 9.8], [1.78, 1.03, 10.54], [-0.0, 2.06, 11.27], [1.78, 1.03, 12.73], [0.0, 2.06, 13.46], [0.0, 0.0, 14.19], [0.0, 2.06, 15.64], [0.0, 0.0, 16.37], [1.78, 1.03, 17.1], [0.0, 0.0, 18.55], [1.78, 1.03, 19.28], [0.0, 2.06, 20.01], [1.68, 1.08, 21.52], [-0.01, 2.06, 22.15], [3.55, 6.01, 23.02], [0.01, 2.05, 24.22], [7.1, 0.03, 25.07], [1.51, 1.12, 26.08], [-1.78, 5.14, 6.87], [5.34, 3.08, 7.66], [0.0, 4.11, 8.4], [5.34, 3.08, 9.8], [-0.01, 4.11, 10.54], [-1.78, 5.14, 11.27], [0.0, 4.11, 12.73], [-1.78, 5.14, 13.46], [-1.78, 3.09, 14.19], [-1.78, 5.14, 15.64], [-1.78, 3.09, 16.37], [0.0, 4.11, 17.1], [-1.78, 3.09, 18.55], [0.0, 4.11, 19.28], [-1.78, 5.14, 20.01], [-0.01, 4.0, 21.51], [-1.77, 5.15, 22.23], [5.2, 3.16, 23.03], [-1.6, 5.26, 24.47], [-1.74, 3.1, 25.08], [0.02, 3.85, 26.06], [3.56, 2.06, 6.87], [-0.0, 6.16, 7.66], [5.34, 1.03, 8.4], [0.0, 6.17, 9.8], [5.34, 1.03, 10.54], [3.56, 2.06, 11.27], [5.34, 1.03, 12.73], [3.56, 2.06, 13.46], [3.56, 0.0, 14.19], [3.56, 2.06, 15.64], [3.56, 0.0, 16.37], [5.34, 1.03, 17.1], [3.56, 0.0, 18.55], [5.34, 1.03, 19.28], [3.56, 2.06, 20.01], [5.44, 1.09, 21.5], [3.56, 2.04, 22.22], [0.01, 6.17, 22.58], [3.52, 1.84, 24.49], [3.56, 0.0, 25.55], [5.53, 1.2, 26.05], [1.78, 5.14, 6.87], [1.78, 3.08, 7.66], [3.56, 4.11, 8.4], [1.78, 3.08, 9.8], [3.56, 4.11, 10.54], [1.78, 5.14, 11.27], [3.56, 4.11, 12.73], [1.78, 5.14, 13.46], [1.78, 3.09, 14.19], [1.78, 5.14, 15.64], [1.78, 3.09, 16.37], [3.56, 4.11, 17.1], [1.78, 3.09, 18.55], [3.56, 4.11, 19.28], [1.78, 5.14, 20.01], [3.57, 4.11, 21.39], [1.77, 5.15, 22.21], [1.91, 3.18, 23.02], [1.6, 5.25, 24.51], [1.76, 3.05, 25.06], [3.58, 4.11, 25.77], [-2.43, 6.16, 44.56], [-0.06, 2.05, 44.08], [2.32, 2.05, 42.53], [-2.43, 6.16, 41.11], [-0.05, 2.05, 40.42], [-2.42, 6.16, 38.65], [-0.05, 2.05, 37.96], [2.33, 2.05, 36.44], [-2.42, 6.16, 34.92], [-0.05, 2.05, 34.24], [-2.53, 6.16, 32.38], [-0.05, 2.04, 31.69], [2.55, 1.68, 30.12], [1.22, 0.03, 28.7], [-0.04, 2.04, 28.93], [4.69, 2.05, 44.56], [3.51, 4.11, 44.08], [-1.24, 4.11, 42.53], [4.7, 2.05, 41.11], [3.51, 4.1, 40.42], [4.7, 2.05, 38.65], [3.51, 4.1, 37.96], [-1.24, 4.1, 36.44], [4.7, 2.05, 34.92], [3.51, 4.11, 34.24], [4.75, 2.14, 32.38], [3.51, 4.11, 31.67], [-1.03, 4.48, 30.12], [4.7, 1.98, 28.72], [3.52, 4.11, 28.77], [1.13, 4.11, 44.56], [-0.06, 6.16, 44.08], [2.32, 6.16, 42.53], [1.13, 4.1, 41.11], [-0.05, 6.16, 40.42], [1.14, 4.1, 38.65], [-0.05, 6.16, 37.96], [2.33, 6.16, 36.44], [1.14, 4.1, 34.92], [-0.05, 6.16, 34.24], [1.19, 4.01, 32.37], [-0.05, 6.16, 31.76], [5.47, -0.02, 30.14], [1.08, 4.15, 28.72], [-0.02, 6.17, 27.52]], "largest_force_eV_per_A": 0.04}, "run_times": ["structure search with the learned potential PET-MAD and D3 (129 atoms): 267 s on 16 vCPUs (AMD EPYC).", "r²SCAN+rVV10 potentials and edges of a bulk crystal in our DFT code (3 atoms): 7 s on 16 vCPUs (Intel Xeon).", "HSE06 band edges of a bulk crystal in our DFT code (3 atoms): 8 s on 16 vCPUs (Intel Xeon).", "r²SCAN+rVV10 potentials and edges of a bulk crystal in our DFT code (5 atoms): 3 s on 16 vCPUs (AMD EPYC).", "HSE06 band edges of a bulk crystal in our DFT code (5 atoms): 62 s on 16 vCPUs (AMD EPYC).", "r²SCAN+rVV10 relaxation of a slab in our DFT code, 4 runs (45 to 129 atoms): 538 to 6,320 s each on 16 vCPUs (Intel Xeon).", "r²SCAN+rVV10 single point of a slab in our DFT code, 2 runs (45 to 129 atoms): 98 to 2,139 s each on 16 vCPUs (Intel Xeon).", "r²SCAN+rVV10 relaxation of a slab in our DFT code (84 atoms): 217 s on 16 vCPUs (AMD EPYC).", "r²SCAN+rVV10 single point of a slab in our DFT code (84 atoms): 75 s on 16 vCPUs (AMD EPYC)."]}